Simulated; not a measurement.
{"material": "R-3m CuInO₂(11-20) on R-3m SrCN₂(01-12)", "family": "junctions of semiconductors and insulators", "design": {"substrate": "SrCN2", "film": "CuInO2", "fit": 1}, "method": "One abrupt interface between two stoichiometric slabs in vacuum, at 0 K, with the film strained to the substrate. Each crystal was relaxed beforehand in r²SCAN+rVV10 in VASP. The learned potential PET-MAD ranked its faces and endings, and with D3 chose the arrangement, and but for a ferromagnet set the film's thinning and inner displacements and each slab's far face, which DFT holds as they are. r²SCAN+rVV10 in our DFT code (PAW, 480 eV, dipole correction) relaxed up to 6 Å on each side of the interface, and the same atoms of each slab alone, for up to three pairs of endings. The values are those of the pair with the highest work of separation less what its two cuts cost in the potential. Band edges are those of the unstrained bulk crystals in HSE06, plus any spin–orbit shift from r²SCAN in VASP, lined up by the atoms' potentials in each slab's middle, and followed to the interface along any field there.", "check_against_measurements": {"summary": "The valence offsets were compared with published measurements on 103 pairs, whatever face was measured, and the conduction offsets on 40, many of them derived from measured gaps. They were 0.91 and 0.93 eV off (root mean square). Half of the valence offsets were within 0.38 eV, but 19 missed by over 1 eV, and the worst by 3.9 eV. Sorted afterwards, those with a face that is said to be made neutral by a partly filled plane, or with a warning of a field, did no better than predicting no change, and those with a gap of over 6 eV were about 1.2 eV off. The work and the dipole are unchecked. About a fifth of the library was added after this comparison: most of its magnets, ordered alloys and semimetals, every crystal of over 24 atoms, and those with Pr, Nd or a noble gas.", "properties": {"valence offset": {"bar": "missed, with a mean error in a change of 0.92 eV, against a bar of 0.35 and 1.76 for predicting no change", "least_change_taken_as_resolved": "0.95 eV"}, "conduction offset": {"bar": "missed, with a mean error in a change of 0.70 eV, against a bar of 0.35 and 1.42 for predicting no change", "least_change_taken_as_resolved": "0.95 eV"}}}, "known_limit": "Our DFT code often warns that a k-mesh, which is shifted off Γ, lacks the crystal's symmetry. For 107 bulk crystals with that warning, the HSE06 gaps were within 0.1 eV of VASP's. Its effect on the slabs is untested.", "warnings": ["Nothing tests whether the two crystals would react, or whether this interface could be grown. Other faces, endings or oxygen contents can give very different values."], "substrate": {"formula": "SrCN2", "space_group": "R-3m", "lattice_lengths_A": [3.952, 3.952, 15.122], "face": "(01-12)", "cells_in_the_ending": 1, "outer_planes_before_relaxing": "N, SrC at 0.5 Å, N at 1.0 Å", "hse06_gap_eV": 4.41, "spin_orbit_coupling_included": true, "bare_ionisation_energy_eV": 5.08, "bare_electron_affinity_eV": 0.68}, "film": {"formula": "CuInO2", "space_group": "R-3m", "lattice_lengths_A": [3.299, 3.299, 17.358], "face": "(11-20)", "cells_in_the_ending": 1, "outer_planes_before_relaxing": "CuInO₂, CuInO₂ at 1.6 Å", "hse06_gap_eV": 1.69, "spin_orbit_coupling_included": true, "bare_ionisation_energy_eV": 5.43, "bare_electron_affinity_eV": 3.74}, "fit": "2 cells of CuInO₂(11-20) on 3 of SrCN₂(01-12), with [2-201] along [20-2-1], in 65.6 Å² and 184 atoms; the film is strained by +2.8% and −3.5% in the plane and +1.1% along its normal", "values": {"valence_offset_eV": 0.9, "conduction_offset_eV": -1.82, "work_of_separation_J_per_m2": 1.28, "shortest_distance_across_A": 2.21, "interface_dipole_eV": 1.24, "alignment": "straddling (type I), with the lower conduction edge in CuInO₂ and the higher valence edge in CuInO₂"}, "standard_errors": {}, "definitions": {"valence_offset_eV": "The film's valence edge less the substrate's.", "conduction_offset_eV": "The film's conduction edge less the substrate's.", "work_of_separation_J_per_m2": "The energy to part the interface into two relaxed slabs, with the film still strained.", "shortest_distance_across_A": "The shortest distance between an atom of the substrate and one of the film.", "interface_dipole_eV": "How far joining raises the film's levels against the substrate's, from where a common vacuum level puts them."}, "search": ["the learned potential PET-MAD, with D3's dispersion, relaxed 32 placings, and has a work of separation of 1.33 J/m² for this one", "SrCN₂ ends, before relaxing and in one cell of its face, in N, SrC at 0.5 Å, N at 1.0 Å", "CuInO₂ ends, before relaxing and in one cell of its face, in CuInO₂, CuInO₂ at 1.6 Å"], "other_endings": [], "bonding": "shortest distance across 2.21 Å (In–N, the film's atom first); contacts within 1.17 times their covalent radii and 0.7 Å of both atoms' shortest: In–N 4.6 per nm² at 2.21–2.41 Å, O–Sr 6.1 per nm² at 2.45–2.86 Å, Cu–Sr 3.0 per nm² at 2.95–3.04 Å", "structure": {"cell_A": [[3.952, 5.533, 0.0], [-7.904, 5.533, 0.0], [0.0, 0.0, 53.76]], "symbols": "N Sr C N N Sr C N N Sr C N N Sr C N N Sr C N N Sr C N N Sr C N N Sr C N N Sr C N N Sr C N N Sr C N N Sr C N N Sr C N N Sr C N N Sr C N N Sr C N N Sr C N N Sr C N Cu In O O Cu In O O Cu In O O Cu In O O Cu In O O Cu In O O Cu In O O Cu In O O Cu In O O Cu In O O Cu In O O Cu In O O Cu In O O Cu In O O Cu In O O Cu In O O Cu In O O Cu In O O Cu In O O Cu In O O Cu In O O Cu In O O Cu In O O Cu In O O Cu In O O Cu In O O Cu In O O Cu In O O", "substrate_atoms": 72, "positions_from_the_learned_potential_A": [[0.0, 7.83, 6.93], [-1.97, 9.38, 7.33], [-3.95, 6.67, 7.29], [-3.95, 5.49, 7.67], [-1.98, 9.29, 9.89], [-3.95, 10.93, 10.33], [-1.98, 8.16, 10.37], [-1.98, 7.03, 10.85], [-3.95, 5.19, 12.96], [-1.98, 6.83, 13.47], [-3.95, 9.6, 13.47], [-3.95, 8.48, 13.98], [-1.98, 6.6, 16.08], [-3.95, 8.24, 16.59], [-5.93, 5.48, 16.59], [-5.93, 4.35, 17.1], [0.03, 8.1, 19.22], [-1.99, 9.69, 19.74], [-3.98, 6.91, 19.82], [-3.98, 5.81, 20.37], [-2.03, 9.27, 22.38], [-3.95, 5.25, 22.99], [-2.27, 8.26, 23.04], [-2.49, 7.25, 23.72], [-3.95, 7.83, 6.93], [1.98, 3.84, 7.33], [0.0, 1.14, 7.29], [-3.95, 11.02, 7.67], [1.98, 3.76, 9.89], [0.0, 5.4, 10.33], [-5.93, 8.16, 10.37], [-5.93, 7.03, 10.85], [-3.95, 10.72, 12.96], [-5.93, 6.83, 13.47], [-0.0, 4.07, 13.47], [0.0, 2.94, 13.98], [-5.93, 6.6, 16.08], [-0.0, 2.71, 16.59], [1.98, 5.48, 16.59], [1.98, 4.35, 17.1], [-3.97, 8.01, 19.26], [1.99, 4.2, 19.7], [0.01, 1.42, 19.79], [0.02, 0.32, 20.34], [1.92, 3.98, 22.3], [-7.87, 5.55, 22.95], [2.03, 2.89, 22.83], [-5.75, 7.32, 23.38], [0.0, 2.3, 6.93], [-1.97, 3.84, 7.33], [0.0, 6.67, 7.29], [0.0, 5.49, 7.67], [-1.98, 3.76, 9.89], [-3.95, 5.4, 10.33], [-1.98, 2.62, 10.37], [-1.98, 1.5, 10.85], [-0.0, 5.19, 12.96], [1.98, 6.83, 13.47], [-3.95, 4.07, 13.47], [-3.95, 2.94, 13.98], [1.98, 6.6, 16.08], [-0.0, 8.24, 16.59], [-1.98, 5.48, 16.59], [-1.98, 4.35, 17.1], [-0.01, 2.52, 19.24], [-1.96, 4.27, 19.62], [0.03, 7.0, 19.76], [0.02, 5.89, 20.3], [-1.82, 3.93, 22.15], [0.01, 5.61, 22.86], [-1.87, 2.85, 22.67], [-1.94, 1.74, 23.24], [-1.5, 7.59, 46.73], [2.46, 4.82, 46.68], [-1.17, 1.29, 46.83], [-3.81, 2.82, 46.82], [-0.51, 4.83, 45.02], [-2.48, 2.06, 45.26], [-2.18, 4.2, 45.09], [1.16, 5.44, 45.09], [-1.5, 7.59, 43.51], [2.46, 4.83, 43.47], [-1.22, 1.47, 43.51], [-3.75, 2.64, 43.51], [-0.51, 4.83, 41.84], [-2.48, 2.06, 41.84], [-2.2, 4.23, 41.84], [1.19, 5.42, 41.84], [-1.5, 7.6, 40.17], [2.46, 4.83, 40.18], [-1.22, 1.46, 40.18], [-3.75, 2.66, 40.17], [-0.51, 4.83, 38.51], [-2.48, 2.06, 38.51], [-2.2, 4.23, 38.51], [1.19, 5.42, 38.51], [-1.5, 7.6, 36.84], [2.46, 4.83, 36.84], [-1.22, 1.46, 36.84], [-3.75, 2.66, 36.84], [-0.51, 4.83, 35.17], [-2.48, 2.06, 35.17], [-2.2, 4.23, 35.17], [1.19, 5.42, 35.17], [-1.5, 7.6, 33.51], [2.46, 4.83, 33.51], [-1.22, 1.46, 33.51], [-3.75, 2.66, 33.51], [-0.51, 4.83, 31.84], [-2.48, 2.06, 31.84], [-2.2, 4.23, 31.84], [1.19, 5.42, 31.84], [-1.5, 7.6, 30.17], [2.46, 4.83, 30.17], [-1.22, 1.46, 30.17], [-3.75, 2.66, 30.17], [-0.51, 4.83, 28.48], [-2.47, 2.05, 28.54], [-2.2, 4.23, 28.52], [1.19, 5.41, 28.51], [-1.5, 7.59, 27.01], [2.42, 4.79, 26.76], [-1.16, 1.42, 26.91], [-3.76, 2.65, 26.94], [-6.43, 4.84, 25.57], [-2.44, 2.07, 25.36], [-2.27, 4.15, 25.21], [0.99, 5.54, 25.31], [0.47, 2.06, 46.73], [-3.47, 4.82, 46.68], [-3.14, 6.82, 46.83], [-5.78, 8.35, 46.82], [-6.44, 4.83, 45.02], [-4.46, 7.59, 45.26], [-4.15, 9.73, 45.09], [-4.77, 5.44, 45.09], [0.48, 2.06, 43.51], [-3.47, 4.83, 43.47], [-3.2, 7.01, 43.51], [-5.72, 8.18, 43.51], [-6.44, 4.83, 41.84], [-4.46, 7.59, 41.84], [-4.18, 9.76, 41.84], [-4.74, 5.42, 41.84], [0.48, 2.07, 40.17], [-3.47, 4.83, 40.18], [-3.19, 6.99, 40.18], [-5.73, 8.19, 40.17], [-6.44, 4.83, 38.51], [-4.46, 7.59, 38.51], [-4.18, 9.76, 38.51], [-4.74, 5.42, 38.51], [0.48, 2.07, 36.84], [-3.47, 4.83, 36.84], [-3.19, 6.99, 36.84], [-5.73, 8.19, 36.84], [-6.44, 4.83, 35.17], [-4.46, 7.59, 35.17], [-4.18, 9.76, 35.17], [-4.74, 5.42, 35.17], [0.48, 2.07, 33.51], [-3.47, 4.83, 33.51], [-3.19, 6.99, 33.51], [-5.73, 8.19, 33.51], [-6.44, 4.83, 31.84], [-4.46, 7.59, 31.84], [-4.18, 9.76, 31.84], [-4.74, 5.42, 31.84], [0.48, 2.07, 30.17], [-3.47, 4.83, 30.17], [-3.19, 6.99, 30.17], [-5.73, 8.19, 30.17], [-6.45, 4.83, 28.47], [-4.47, 7.6, 28.51], [-4.2, 9.78, 28.49], [-4.75, 5.42, 28.54], [0.53, 2.03, 26.92], [-3.48, 4.84, 26.84], [-3.18, 7.02, 26.91], [-5.7, 8.18, 26.81], [-0.63, 4.8, 25.65], [-4.35, 7.62, 25.16], [-4.15, 9.77, 25.16], [-4.77, 5.49, 25.32]], "relaxed_positions_A": [[0.0, 7.83, 6.93], [-1.97, 9.38, 7.33], [-3.95, 6.67, 7.29], [-3.95, 5.49, 7.67], [-1.98, 9.29, 9.89], [-3.95, 10.93, 10.33], [-1.98, 8.16, 10.37], [-1.98, 7.03, 10.85], [-3.95, 5.19, 12.96], [-1.98, 6.83, 13.47], [-3.95, 9.6, 13.47], [-3.95, 8.48, 13.98], [-1.98, 6.6, 16.08], [-3.95, 8.24, 16.59], [-5.93, 5.48, 16.59], [-5.93, 4.35, 17.1], [0.03, 8.09, 19.2], [-1.99, 9.68, 19.75], [-3.97, 6.89, 19.81], [-3.97, 5.79, 20.36], [-2.04, 9.24, 22.32], [-3.93, 5.16, 23.03], [-2.29, 8.23, 22.98], [-2.53, 7.23, 23.65], [-3.95, 7.83, 6.93], [1.98, 3.84, 7.33], [0.0, 1.14, 7.29], [-3.95, 11.02, 7.67], [1.98, 3.76, 9.89], [0.0, 5.4, 10.33], [-5.93, 8.16, 10.37], [-5.93, 7.03, 10.85], [-3.95, 10.72, 12.96], [-5.93, 6.83, 13.47], [0.0, 4.07, 13.47], [0.0, 2.94, 13.98], [-5.93, 6.6, 16.08], [0.0, 2.71, 16.59], [1.98, 5.48, 16.59], [1.98, 4.35, 17.1], [-3.96, 7.99, 19.24], [1.99, 4.17, 19.71], [0.01, 1.41, 19.76], [0.02, 0.3, 20.31], [1.92, 3.96, 22.26], [-7.87, 5.53, 22.97], [2.04, 2.86, 22.79], [-5.74, 7.29, 23.34], [0.0, 2.3, 6.93], [-1.97, 3.84, 7.33], [0.0, 6.67, 7.29], [0.0, 5.49, 7.67], [-1.98, 3.76, 9.89], [-3.95, 5.4, 10.33], [-1.98, 2.62, 10.37], [-1.98, 1.5, 10.85], [0.0, 5.19, 12.96], [1.98, 6.83, 13.47], [-3.95, 4.07, 13.47], [-3.95, 2.94, 13.98], [1.98, 6.6, 16.08], [0.0, 8.24, 16.59], [-1.98, 5.48, 16.59], [-1.98, 4.35, 17.1], [-0.01, 2.51, 19.21], [-1.96, 4.26, 19.62], [0.04, 6.98, 19.73], [0.03, 5.87, 20.26], [-1.79, 3.89, 22.09], [0.01, 5.57, 22.87], [-1.86, 2.81, 22.63], [-1.96, 1.72, 23.21], [-1.5, 7.58, 46.71], [2.45, 4.81, 46.66], [-1.17, 1.28, 46.81], [-3.81, 2.81, 46.8], [-0.51, 4.81, 45.01], [-2.49, 2.04, 45.24], [-2.18, 4.19, 45.07], [1.16, 5.43, 45.07], [-1.5, 7.58, 43.49], [2.45, 4.81, 43.45], [-1.22, 1.46, 43.49], [-3.75, 2.63, 43.49], [-0.51, 4.82, 41.82], [-2.48, 2.05, 41.82], [-2.21, 4.22, 41.82], [1.19, 5.41, 41.82], [-1.5, 7.59, 40.15], [2.46, 4.81, 40.16], [-1.22, 1.45, 40.16], [-3.75, 2.64, 40.16], [-0.51, 4.82, 38.49], [-2.48, 2.05, 38.49], [-2.21, 4.22, 38.49], [1.19, 5.41, 38.49], [-1.5, 7.59, 36.82], [2.46, 4.81, 36.82], [-1.22, 1.45, 36.82], [-3.75, 2.64, 36.82], [-0.51, 4.82, 35.15], [-2.48, 2.05, 35.15], [-2.21, 4.22, 35.15], [1.19, 5.41, 35.15], [-1.5, 7.59, 33.49], [2.46, 4.81, 33.49], [-1.22, 1.45, 33.49], [-3.75, 2.64, 33.49], [-0.51, 4.82, 31.82], [-2.48, 2.05, 31.82], [-2.21, 4.22, 31.82], [1.19, 5.41, 31.82], [-1.5, 7.59, 30.15], [2.46, 4.81, 30.15], [-1.22, 1.45, 30.15], [-3.75, 2.64, 30.15], [-0.51, 4.81, 28.46], [-2.48, 2.03, 28.53], [-2.21, 4.21, 28.49], [1.19, 5.39, 28.48], [-1.5, 7.58, 26.95], [2.4, 4.77, 26.74], [-1.18, 1.41, 26.87], [-3.77, 2.64, 26.91], [-6.44, 4.8, 25.56], [-2.46, 2.05, 25.33], [-2.3, 4.14, 25.16], [0.97, 5.52, 25.27], [0.47, 2.05, 46.71], [-3.48, 4.81, 46.66], [-3.15, 6.81, 46.81], [-5.79, 8.34, 46.8], [-6.44, 4.81, 45.01], [-4.46, 7.58, 45.24], [-4.16, 9.72, 45.07], [-4.77, 5.43, 45.07], [0.48, 2.05, 43.49], [-3.47, 4.81, 43.45], [-3.2, 6.99, 43.49], [-5.73, 8.16, 43.49], [-6.44, 4.82, 41.82], [-4.46, 7.58, 41.82], [-4.18, 9.75, 41.82], [-4.74, 5.41, 41.82], [0.48, 2.05, 40.15], [-3.47, 4.81, 40.16], [-3.2, 6.98, 40.16], [-5.73, 8.18, 40.16], [-6.44, 4.82, 38.49], [-4.46, 7.58, 38.49], [-4.18, 9.75, 38.49], [-4.74, 5.41, 38.49], [0.48, 2.05, 36.82], [-3.47, 4.81, 36.82], [-3.2, 6.98, 36.82], [-5.73, 8.18, 36.82], [-6.44, 4.82, 35.15], [-4.46, 7.58, 35.15], [-4.18, 9.75, 35.15], [-4.74, 5.41, 35.15], [0.48, 2.05, 33.49], [-3.47, 4.81, 33.49], [-3.2, 6.98, 33.49], [-5.73, 8.18, 33.49], [-6.44, 4.82, 31.82], [-4.46, 7.58, 31.82], [-4.18, 9.75, 31.82], [-4.74, 5.41, 31.82], [0.48, 2.05, 30.15], [-3.47, 4.81, 30.15], [-3.2, 6.98, 30.15], [-5.73, 8.18, 30.15], [-6.46, 4.81, 28.45], [-4.47, 7.58, 28.49], [-4.21, 9.76, 28.46], [-4.76, 5.4, 28.51], [0.51, 2.0, 26.86], [-3.49, 4.83, 26.83], [-3.19, 7.0, 26.87], [-5.72, 8.16, 26.79], [-0.66, 4.77, 25.62], [-4.38, 7.59, 25.15], [-4.17, 9.74, 25.13], [-4.79, 5.47, 25.3]], "largest_force_eV_per_A": 0.028}, "run_times": ["structure search with the learned potential PET-MAD and D3 (184 atoms): 505 s on 16 vCPUs (AMD EPYC).", "r²SCAN+rVV10 potentials and edges of a bulk crystal in our DFT code, 2 runs (4 atoms): 5 to 8 s each on 16 vCPUs (AMD EPYC).", "HSE06 band edges of a bulk crystal in our DFT code, 2 runs (4 atoms): 6 to 9 s each on 16 vCPUs (AMD EPYC).", "r²SCAN+rVV10 relaxation of a slab in our DFT code, 3 runs (72 to 184 atoms): 60 to 1,256 s each on 16 vCPUs (AMD EPYC, Intel Xeon).", "r²SCAN+rVV10 single point of a slab in our DFT code, 3 runs (72 to 184 atoms): 21 to 212 s each on 16 vCPUs (AMD EPYC)."]}